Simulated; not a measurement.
{"series": "Single impacts of Ar at 25 eV on W(110), along the normal, aimed at a point 0.1 Å from the highest atom", "what_changes": "the surface's ending or coverage, and with it the atoms at the aim", "about": "These values are gathered from the members' own records, and the series may have further members that aren't given here. A pair of members is compared in the methods that have both. The methods disagree on it if two put it in opposite orders, each by more than any stated margin, and it's otherwise too close to tell if one is within that margin. Signs are counted likewise. A percentage is null where the mean size is within the margin. Agreement between methods doesn't show that they're right.", "quantities": [{"quantity": "the share of its energy that the projectile takes away, in %", "methods_and_checks": ["Each value is from one trajectory of a neutral atom into a slab at rest, by Born–Oppenheimer dynamics in VASP in the functional that is named. It hasn't been checked against measurements. The periodic cells are small, which can change what leaves and the damage. Such cells were tested against much larger ones with Ar, on a learned potential. Where either cell lost an atom off its top, both lost as many in about 70%. The counts of broken bonds differed by 28% of their mean. Bonds are judged by distance."], "members": [{"member": "bare W(110), after adding 7.1 Cl per nm²", "note": "In r²SCAN: The Ar is reflected, and keeps 1.68 eV (6.7% of its energy). Nothing else leaves within 459 fs. Once relaxed, atoms of the slab that have moved by over 1 Å: 3 Cl (the deepest began 1.9 Å above the host's top). The furthest move is 3.01 Å. Bonds between its remaining atoms that are broken: 7 W–Cl. New ones: 3 W–Cl (2.33 to 2.47 Å). That is only a rearrangement, within 0.2 eV of the untouched slab's energy.", "r²SCAN": 6.7}, {"member": "bare W(110), after adding 14.2 F per nm²", "note": "In r²SCAN: The Ar is reflected, and keeps 1.38 eV (5.5% of its energy). Nothing else leaves within 371 fs. No bond is left broken or new.", "r²SCAN": 5.5}, {"member": "bare W(110), after adding 14.2 O per nm²", "note": "In r²SCAN: The Ar is reflected, and keeps 9.36 eV (37.4% of its energy). Nothing else leaves within 573 fs. No bond is left broken or new.", "r²SCAN": 37.4}]}, {"quantity": "the projectile's greatest depth beneath the top layer of W atoms, in Å", "methods_and_checks": ["Each value is from one trajectory of a neutral atom into a slab at rest, by Born–Oppenheimer dynamics in VASP in the functional that is named. It hasn't been checked against measurements. That layer's height is the one above which the slab at rest has about one such atom per 30 Å²."], "members": [{"member": "bare W(110), after adding 7.1 Cl per nm²", "note": "Its highest W, which is bonded to 10 W and 2 Cl, lies 0.0 Å above that layer, and its highest atom of any kind 2.0 Å.", "r²SCAN": -3.02}, {"member": "bare W(110), after adding 14.2 F per nm²", "note": "Its highest W, which is bonded to 10 W and 3 F, lies 0.0 Å above that layer, and its highest atom of any kind 1.6 Å.", "r²SCAN": -2.31}, {"member": "bare W(110), after adding 14.2 O per nm²", "note": "Its highest W, which is bonded to 10 W and 3 O, lies 0.0 Å above that layer, and its highest atom of any kind 1.2 Å.", "r²SCAN": -1.81}]}, {"quantity": "the greatest kinetic energy of any of the slab's atoms, in eV", "methods_and_checks": ["Each value is from one trajectory of a neutral atom into a slab at rest, by Born–Oppenheimer dynamics in VASP in the functional that is named. It hasn't been checked against measurements."], "members": [{"member": "bare W(110), after adding 7.1 Cl per nm²", "r²SCAN": 13.82}, {"member": "bare W(110), after adding 14.2 F per nm²", "r²SCAN": 9.29}, {"member": "bare W(110), after adding 14.2 O per nm²", "r²SCAN": 13.13}]}, {"quantity": "the potential energy at the step with the greatest force on the projectile, in eV", "methods_and_checks": ["Single points in VASP on structures from one r²SCAN trajectory for each member, counted from the slab at rest and the projectile far away. All the methods share those structures, and what an impact leaves is partly chance, so their agreement doesn't make a jump between members a trend. No such energy has been checked against a measurement."], "members": [{"member": "bare W(110), after adding 7.1 Cl per nm²", "r²SCAN": 12.53, "r²SCAN+rVV10": 12.37, "PBEsol": 11.7, "RPBE": 12.68}, {"member": "bare W(110), after adding 14.2 F per nm²", "r²SCAN": 10.82, "r²SCAN+rVV10": 10.63, "PBEsol": 10.24, "RPBE": 11.33}, {"member": "bare W(110), after adding 14.2 O per nm²", "r²SCAN": 13.42, "r²SCAN+rVV10": 13.19, "PBEsol": 12.61, "RPBE": 14.11}], "agreement": {"margin": 0.2, "all methods": {"on_each_member's_sign": {"agree": 3, "disagree": 0}, "on_each_pair's_order": {"agree": 3, "disagree": 0}}, "r²SCAN+rVV10 against r²SCAN": {"on_each_member's_sign": {"agree": 3, "disagree": 0}, "on_each_pair's_order": {"agree": 3, "disagree": 0}, "mean_difference": -0.193, "mean_absolute_difference_as_percent_of_the_mean_size": 1.6, "mean_absolute_difference_in_changes_between_members_as_percent_of_their_mean_size": 2.7}, "PBEsol against r²SCAN": {"on_each_member's_sign": {"agree": 3, "disagree": 0}, "on_each_pair's_order": {"agree": 3, "disagree": 0}, "mean_difference": -0.74, "mean_absolute_difference_as_percent_of_the_mean_size": 6.0, "mean_absolute_difference_in_changes_between_members_as_percent_of_their_mean_size": 9.6}, "RPBE against r²SCAN": {"on_each_member's_sign": {"agree": 3, "disagree": 0}, "on_each_pair's_order": {"agree": 3, "disagree": 0}, "mean_difference": 0.45, "mean_absolute_difference_as_percent_of_the_mean_size": 3.7, "mean_absolute_difference_in_changes_between_members_as_percent_of_their_mean_size": 20.8}}}]}